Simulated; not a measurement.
{"formula": "Zr2Mn3Sn", "space_group": "P6_3/mmc", "property": "a calculation that gave no result", "of": {"calculation": "magnetocrystalline anisotropy", "settings": {"functional": "r2SCAN", "self-consistent": false}}, "method": {"name": "magnetocrystalline anisotropy, for the crystal as relaxed in r²SCAN", "program": "dft"}, "notes": ["The remaining notes are on the crystal's structure and ground state.", "r²SCAN can give a metal moments that are too large, or that the real one lacks, and can choose the wrong order.", "r²SCAN's large moments on Mn made several metals' volumes over 5% too large in our tests."], "caution": "The crystal's structure or ground state is in some doubt; see the notes after the results.", "structure": {"cell": {"a": 5.441, "c": 8.61}, "sites": [["Zr", "4f", "1/3", "2/3", 0.0549], ["Mn", "6h", 0.8244, 0.6488, 0.25], ["Sn", "2a", 0, 0, 0]], "relaxed_in": "r²SCAN", "starting_structure": "a guess, made by putting other elements into a known structure and scaling its cell"}, "ground_state": {"method": "r²SCAN", "program": "dft", "energy_above_hull_meV_per_atom": 18, "magnetic_order": "antiferromagnetic"}, "notes_on_the_results": {"notes": ["The anisotropy is not settled, since the spins' response to spin–orbit coupling comes out unstable. An unstable response may be the method's fault, or the calculated collinear order may be no minimum.", "The remaining notes are on the crystal's structure and ground state.", "In its magnetic order, a distortion shifts atoms by up to 0.04 Å, which is averaged out in the structure that is given."]}, "run_times": {"this_calculation": ["r²SCAN single point with force-theorem magnetic anisotropy, stopped by an error, 3 runs (24 atoms, 108 k-points, spin-polarised): 3.1 to 5.8 min each on 16 vCPUs (Intel Xeon), summing to 12 min."]}}